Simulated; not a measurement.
{"series": "Paramagnetic pairs with C on a site of O in polar orthorhombic HfO₂, at the charge +3", "what_changes": "its partner (a small v is a vacancy)", "about": "These values are gathered from the members' own records, and the series may have further members that aren't given here. A pair of members is compared in the methods that have both. The methods disagree on it if two put it in opposite orders, each by more than any stated margin, and it's otherwise too close to tell if one is within that margin. Signs are counted likewise. A percentage is null where the mean size is within the margin. Agreement between methods doesn't show that they're right.", "quantities": [{"quantity": "the principal hyperfine coupling of ¹⁷⁷Hf, for the shell and along the axis where it's largest in HSE06, in MHz", "methods_and_checks": ["These are calculated by DFT in VASP, in HSE06, a dielectric-dependent PBE0, r²SCAN and PBEsol, all at HSE06's static structure, with no spin–orbit coupling. Even in the hybrids, a small isotropic part can be off by tens of per cent or more for that reason, as each record's tests on radicals show. Each cell has one k-point. For the same spin density a coupling goes as 1/S. Against measured couplings, HSE06's median error in size was 7% for nuclei other than transition-metal guests' own, which passed our check, and 39% for those, which missed it: d³ and d⁵ ions were too small, and the d⁷ and d⁸ ions of Co, Ni and Cu too large."], "members": [{"member": "Zr_Hf, S = 1/2", "note": "on site 2 of O's 2 kinds (4 Hf at a mean 2.18 Å in the crystal); its own record has a further note; a small coupling of Zr is rough", "HSE06": 67.7, "DD-PBE0": 67.1, "r²SCAN": 62.8}, {"member": "v_O, S = 1/2", "note": "on site 1 of O's 2 kinds (3 Hf at a mean 2.10 Å in the crystal) and site 2 of O's 2 kinds (4 Hf at a mean 2.18 Å in the crystal); its own record has a further note", "HSE06": 67.3, "DD-PBE0": 67.6, "r²SCAN": 55.2}]}, {"quantity": "the principal hyperfine coupling of ¹⁷O, for the shell and along the axis where it's largest in HSE06, in MHz", "methods_and_checks": ["These are calculated by DFT in VASP, in HSE06, a dielectric-dependent PBE0, r²SCAN and PBEsol, all at HSE06's static structure, with no spin–orbit coupling. Even in the hybrids, a small isotropic part can be off by tens of per cent or more for that reason, as each record's tests on radicals show. Each cell has one k-point. For the same spin density a coupling goes as 1/S. Against measured couplings, HSE06's median error in size was 7% for nuclei other than transition-metal guests' own, which passed our check, and 39% for those, which missed it: d³ and d⁵ ions were too small, and the d⁷ and d⁸ ions of Co, Ni and Cu too large."], "members": [{"member": "Zr_Hf, S = 1/2", "note": "on site 2 of O's 2 kinds (4 Hf at a mean 2.18 Å in the crystal); its own record has a further note; a small coupling of Zr is rough", "HSE06": -41.3, "DD-PBE0": -40.4, "r²SCAN": -47.8, "PBEsol": -33.4}, {"member": "v_O, S = 1/2", "note": "on site 1 of O's 2 kinds (3 Hf at a mean 2.10 Å in the crystal) and site 2 of O's 2 kinds (4 Hf at a mean 2.18 Å in the crystal); its own record has a further note", "HSE06": -48.9, "DD-PBE0": -47.9, "r²SCAN": -56.5, "PBEsol": -40.7}], "agreement": {"margin": 1.0, "all methods": {"on_each_member's_sign": {"agree": 2, "disagree": 0}, "on_each_pair's_order": {"agree": 1, "disagree": 0}}, "DD-PBE0 against HSE06": {"on_each_member's_sign": {"agree": 2, "disagree": 0}, "on_each_pair's_order": {"agree": 1, "disagree": 0}, "mean_difference": 0.95, "mean_absolute_difference_as_percent_of_the_mean_size": 2.1, "mean_absolute_difference_in_changes_between_members_as_percent_of_their_mean_size": 1.3}, "r²SCAN against HSE06": {"on_each_member's_sign": {"agree": 2, "disagree": 0}, "on_each_pair's_order": {"agree": 1, "disagree": 0}, "mean_difference": -7.05, "mean_absolute_difference_as_percent_of_the_mean_size": 15.6, "mean_absolute_difference_in_changes_between_members_as_percent_of_their_mean_size": 14.5}, "PBEsol against HSE06": {"on_each_member's_sign": {"agree": 2, "disagree": 0}, "on_each_pair's_order": {"agree": 1, "disagree": 0}, "mean_difference": 8.05, "mean_absolute_difference_as_percent_of_the_mean_size": 17.8, "mean_absolute_difference_in_changes_between_members_as_percent_of_their_mean_size": 3.9}}}]}